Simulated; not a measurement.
{"material": "Cmce P(010) on P2₁/c La₂SiO₅(010)", "family": "junctions of semiconductors and insulators", "design": {"substrate": "La2SiO5", "film": "P", "fit": 1}, "method": "One abrupt interface between two stoichiometric slabs in vacuum, at 0 K, with the film strained to the substrate. Indices are on the axes of each space group's standard setting. Each crystal was relaxed beforehand in r²SCAN+rVV10 in VASP. The learned potential PET-MAD ranked its faces and endings, and with D3 chose the arrangement, and but for magnetic metals and some other magnets set the film's thinning and inner displacements and each slab's far face, which DFT holds as they are. r²SCAN+rVV10 in our DFT code (PAW, 480 eV, dipole correction) relaxed up to 6 Å on each side of the interface, and the same atoms of each slab alone, for up to three pairs of endings. The values are those of the pair with the highest work of separation less the cost of its two cuts, which is the potential's less what the bare slabs gain in DFT. Band edges are those of the unstrained bulk crystals in HSE06, plus any spin–orbit shift from r²SCAN in VASP, lined up by the atoms' potentials in each slab's middle, and followed to the interface along any field there.", "check_against_measurements": {"summary": "The valence offsets were compared with published measurements on 103 pairs, whatever face was measured, and the conduction offsets on 40, many of them derived from measured gaps. They were 0.91 and 0.93 eV off (root mean square). Half of the valence offsets were within 0.38 eV, but 19 missed by over 1 eV, and the worst by 3.9 eV. Sorted afterwards, those with a face that is said to be made neutral by a partly filled plane, or with a warning of a field, did no better than predicting no change, and those with a gap of over 6 eV were about 1.2 eV off. The work and the dipole are unchecked. About a fifth of the library was added after this comparison: most of its magnets, ordered alloys and semimetals, every crystal of over 24 atoms, and those with Pr, Nd or a noble gas.", "properties": {"valence offset": {"bar": "missed, with a mean error in a change of 0.92 eV, against a bar of 0.35 and 1.76 for predicting no change", "least_change_taken_as_resolved": "0.95 eV"}, "conduction offset": {"bar": "missed, with a mean error in a change of 0.70 eV, against a bar of 0.35 and 1.42 for predicting no change", "least_change_taken_as_resolved": "0.95 eV"}}}, "known_limit": "Our DFT code often warns that a k-mesh, which is shifted off Γ, lacks the crystal's symmetry. For 107 bulk crystals with that warning, the HSE06 gaps were within 0.1 eV of VASP's. Its effect on the slabs is untested.", "warnings": ["Only those faces of La₂SiO₅ that have small cells were tried, so it may have one of lower energy.", "Nothing tests how far the two crystals would react in time, or whether this interface could be grown. Other faces, endings or oxygen contents can give very different values."], "caution": "Some of these results are doubtful; see the notes after them.", "substrate": {"formula": "La2SiO5", "space_group": "P2_1/c", "lattice_lengths_A": [9.279, 7.502, 7.012], "face": "(010)", "cells_in_the_ending": 1, "outer_planes_before_relaxing": "O, La₂O₂ at 0.8 Å, SiO at 1.3 Å, O at 1.6 Å", "on_the_relaxed_bare_face": "each element's outermost atom lies at a depth of 0.0 Å for O, 0.9 Å for La and 1.2 Å for Si", "hse06_gap_eV": 6.24, "r2scan_rvv10_gap_without_spin_orbit_coupling_eV": 5.07, "spin_orbit_coupling_included": true, "bare_ionisation_energy_eV": 6.88, "bare_electron_affinity_eV": 0.64}, "film": {"formula": "P", "space_group": "Cmce", "lattice_lengths_A": [3.287, 10.659, 4.484], "face": "(010)", "cells_in_the_ending": 1, "outer_planes_before_relaxing": "P₂, P₂ at 2.1 Å", "note": "The lattice lengths are the unstrained crystal's, and the bare levels the strained film's.", "hse06_gap_eV": 0.39, "r2scan_rvv10_gap_without_spin_orbit_coupling_eV": 0.01, "spin_orbit_coupling_included": false, "bare_ionisation_energy_eV": 4.75, "bare_electron_affinity_eV": 4.36}, "fit": "8 cells of P(010) on 2 of La₂SiO₅(010), with [001] along [100], in 123.3 Å² and 320 atoms; the film is strained by +3.6% and +0.9% in the plane and −0.3% along its normal", "values": {"valence_offset_eV": 2.85, "conduction_offset_eV": -3.0, "work_of_separation_J_per_m2": 0.4, "shortest_distance_across_A": 1.8, "interface_dipole_eV": 0.72, "alignment": "straddling (type I), with the lower conduction edge in P and the higher valence edge in P"}, "standard_errors": {}, "definitions": {"valence_offset_eV": "The film's valence edge less the substrate's.", "conduction_offset_eV": "The film's conduction edge less the substrate's.", "work_of_separation_J_per_m2": "The energy to part the interface into two relaxed slabs, with the film still strained.", "shortest_distance_across_A": "The shortest distance between an atom of the substrate and one of the film.", "interface_dipole_eV": "How far joining raises the film's levels against the substrate's, from where a common vacuum level puts them."}, "search": ["the learned potential PET-MAD, with D3's dispersion, relaxed 32 placings, and has a work of separation of 0.49 J/m² for this one", "La₂SiO₅ ends, before relaxing and in one cell of its face, in O, La₂O₂ at 0.8 Å, SiO at 1.3 Å, O at 1.6 Å", "P ends, before relaxing and in one cell of its face, in P₂, P₂ at 2.1 Å"], "other_endings": [], "bonding": "shortest distance across 1.80 Å (P–O, the film's atom first); contacts within 1.17 times their covalent radii and 0.7 Å of both atoms' shortest: P–O 0.8 per nm² at 1.80 Å, P–La 5.7 per nm² at 3.25–3.62 Å", "structure": {"cell_A": [[-2.962, 8.794, 0.0], [-14.023, 0.0, 0.0], [0.0, 0.0, 57.6]], "symbols": "O La O O La Si O O O O Si La O O La O O La O O La Si O O O O Si La O O La O O La O O La Si O O O O Si La O O La O O La O O La Si O O O O Si La O O La O O La O O La Si O O O O Si La O O La O O La O O La Si O O O O Si La O O La O O La O O La Si O O O O Si La O O La O O La O O La Si O O O O Si La O O La O O La O O La Si O O O O Si La O O La O O La O O La Si O O O O Si La O O La O P P P P P P P P P P P P P P P P P P P P P P P P P P P P P P P P P P P P P P P P P P P P P P P P P P P P P P P P P P P P P P P P P P P P P P P P P P P P P P P P P P P P P P P P P P P P P P P P P P P P P P P P P P P P P P P P P P P P P P P P P P P P P P P P P P P P P P P P P P P P P P P P P P P P P P P P P P P P P P P P", "substrate_atoms": 160, "positions_from_the_learned_potential_A": [[-7.29, 3.74, 6.77], [-6.09, 5.48, 7.82], [-14.21, 1.08, 7.56], [-5.99, 7.81, 7.57], [-8.11, 8.63, 7.62], [-7.39, 2.65, 7.93], [-8.26, 6.3, 8.01], [-3.75, 5.42, 8.36], [-6.21, 3.13, 8.99], [-1.72, 2.62, 8.93], [-2.46, 6.11, 9.08], [-1.85, 0.14, 9.25], [-4.22, 0.94, 9.37], [-9.67, 7.7, 9.49], [-3.92, 3.39, 9.77], [-2.1, 5.21, 10.38], [-5.68, 5.25, 10.41], [-7.49, 3.4, 11.13], [-6.06, 7.77, 11.27], [-0.67, 1.0, 11.29], [-5.44, 0.08, 11.32], [-5.89, 6.2, 11.69], [-5.29, 2.57, 11.75], [-2.82, 3.19, 12.01], [-7.14, 5.59, 12.55], [-4.66, 6.22, 12.8], [-4.1, 2.63, 12.85], [-4.57, 8.69, 13.2], [-9.31, 7.8, 13.22], [-3.9, 1.05, 13.26], [-2.47, 5.37, 13.42], [-4.34, 3.58, 14.12], [-7.84, 3.58, 14.16], [-5.97, 5.37, 14.87], [-0.39, 1.05, 15.03], [-5.81, 7.8, 15.07], [-8.07, 8.69, 15.08], [-7.6, 2.63, 15.44], [-8.17, 6.22, 15.49], [-3.64, 5.59, 15.74], [-6.34, 3.2, 16.3], [-1.8, 2.58, 16.55], [-2.37, 6.17, 16.6], [-1.9, 0.1, 16.95], [-4.17, 0.99, 16.97], [-9.58, 7.74, 17.01], [-4.0, 3.42, 17.17], [-2.13, 5.21, 17.88], [-5.64, 5.21, 17.91], [-7.51, 3.42, 18.62], [-6.07, 7.74, 18.78], [-0.66, 0.99, 18.82], [-5.41, 0.1, 18.84], [-5.88, 6.17, 19.19], [-5.31, 2.58, 19.24], [-2.83, 3.2, 19.49], [-7.16, 5.6, 20.02], [-4.68, 6.22, 20.29], [-4.09, 2.6, 20.35], [-4.54, 8.73, 20.79], [-9.31, 7.79, 20.72], [-3.9, 1.03, 20.76], [-2.5, 5.38, 20.91], [-4.31, 3.55, 21.62], [-7.83, 3.59, 21.64], [-6.03, 5.39, 22.28], [-14.32, 1.13, 22.56], [-5.74, 7.86, 22.7], [-8.07, 8.69, 22.77], [-7.49, 2.7, 22.95], [-8.24, 6.19, 23.02], [-3.76, 5.62, 23.08], [-6.23, 3.4, 23.7], [-1.76, 2.54, 24.04], [-2.54, 6.18, 24.05], [-1.86, 0.21, 24.54], [-4.02, 1.04, 24.45], [-9.77, 7.72, 24.41], [-3.92, 3.37, 24.48], [-2.51, 5.13, 25.23], [-14.3, 3.74, 6.77], [-13.11, 5.48, 7.82], [-7.19, 1.08, 7.56], [-13.0, 7.81, 7.57], [-15.13, 8.63, 7.62], [-14.4, 2.65, 7.93], [-15.27, 6.3, 8.01], [-10.76, 5.42, 8.36], [-13.22, 3.13, 8.99], [-8.73, 2.62, 8.93], [-9.47, 6.11, 9.08], [-8.86, 0.14, 9.25], [-11.23, 0.94, 9.37], [-2.66, 7.7, 9.49], [-10.93, 3.39, 9.77], [-9.12, 5.21, 10.38], [-12.69, 5.25, 10.41], [-14.5, 3.4, 11.13], [-13.08, 7.77, 11.27], [-7.68, 1.0, 11.29], [-12.45, 0.08, 11.32], [-12.9, 6.2, 11.69], [-12.31, 2.57, 11.75], [-9.83, 3.19, 12.01], [-14.15, 5.59, 12.55], [-11.68, 6.22, 12.8], [-11.11, 2.63, 12.85], [-11.58, 8.69, 13.2], [-16.33, 7.8, 13.22], [-10.91, 1.05, 13.26], [-9.48, 5.37, 13.42], [-11.35, 3.58, 14.12], [-14.85, 3.58, 14.16], [-12.98, 5.37, 14.87], [-7.41, 1.05, 15.03], [-12.82, 7.8, 15.07], [-15.08, 8.69, 15.08], [-14.61, 2.63, 15.44], [-15.18, 6.22, 15.49], [-10.65, 5.59, 15.74], [-13.35, 3.2, 16.3], [-8.82, 2.58, 16.55], [-9.38, 6.17, 16.6], [-8.91, 0.1, 16.95], [-11.18, 0.99, 16.97], [-16.59, 7.74, 17.01], [-11.01, 3.42, 17.17], [-9.14, 5.21, 17.88], [-12.65, 5.21, 17.91], [-14.52, 3.42, 18.62], [-13.09, 7.74, 18.78], [-7.67, 0.99, 18.82], [-12.42, 0.1, 18.84], [-12.89, 6.17, 19.19], [-12.32, 2.58, 19.24], [-9.84, 3.2, 19.49], [-14.17, 5.6, 20.02], [-11.68, 6.21, 20.28], [-11.09, 2.59, 20.35], [-11.54, 8.72, 20.76], [-16.33, 7.8, 20.72], [-10.9, 1.02, 20.74], [-9.49, 5.39, 20.9], [-11.32, 3.52, 21.63], [-14.88, 3.6, 21.67], [-13.06, 5.39, 22.27], [-7.26, 1.12, 22.53], [-12.76, 7.83, 22.63], [-15.12, 8.68, 22.73], [-14.55, 2.71, 22.98], [-15.26, 6.2, 23.02], [-10.77, 5.62, 23.06], [-13.26, 3.4, 23.71], [-8.75, 2.51, 23.97], [-9.55, 6.16, 24.04], [-8.86, 0.17, 24.42], [-11.01, 1.01, 24.37], [-2.75, 7.75, 24.4], [-10.92, 3.29, 24.28], [-9.52, 5.06, 25.2], [-15.36, 6.06, 50.81], [-13.32, 5.23, 50.83], [-15.62, 6.88, 48.75], [-11.57, 0.01, 48.76], [-13.77, 6.57, 45.53], [-14.86, 4.63, 45.53], [-14.03, 7.38, 43.44], [-16.08, 8.22, 43.45], [-15.34, 6.02, 40.21], [-13.29, 5.18, 40.22], [-15.6, 6.83, 38.13], [-14.51, 8.77, 38.13], [-13.77, 6.57, 34.9], [-14.86, 4.63, 34.91], [-14.03, 7.38, 32.82], [-16.08, 8.22, 32.82], [-15.36, 6.03, 29.56], [-13.33, 5.17, 29.55], [-15.56, 6.85, 27.48], [-11.56, 0.02, 27.57], [-13.88, 1.66, 50.81], [-11.84, 0.84, 50.83], [-14.14, 2.48, 48.75], [-13.05, 4.41, 48.76], [-12.29, 2.17, 45.53], [-13.38, 0.24, 45.53], [-12.55, 2.98, 43.44], [-14.6, 3.82, 43.45], [-13.86, 1.62, 40.21], [-11.81, 0.79, 40.22], [-14.12, 2.43, 38.13], [-13.03, 4.37, 38.13], [-12.29, 2.17, 34.9], [-13.38, 0.24, 34.91], [-12.55, 2.98, 32.82], [-14.6, 3.82, 32.82], [-13.88, 1.61, 29.53], [-11.82, 0.82, 29.63], [-14.13, 2.41, 27.44], [-13.07, 4.38, 27.45], [-2.99, 0.56, 50.81], [-3.91, 8.53, 50.83], [-3.25, 1.38, 48.75], [-2.16, 3.31, 48.76], [-1.4, 1.07, 45.53], [-5.45, 7.93, 45.53], [-1.66, 1.88, 43.44], [-3.71, 2.72, 43.45], [-2.97, 0.52, 40.21], [-3.89, 8.48, 40.22], [-3.23, 1.34, 38.13], [-2.14, 3.27, 38.13], [-1.4, 1.07, 34.9], [-5.45, 7.93, 34.91], [-1.66, 1.88, 32.82], [-3.71, 2.72, 32.82], [-2.95, 0.45, 29.67], [-3.86, 8.44, 29.57], [-3.2, 1.26, 27.62], [-2.17, 3.21, 27.53], [-4.47, 4.96, 50.81], [-2.43, 4.13, 50.83], [-4.73, 5.78, 48.75], [-3.65, 7.71, 48.76], [-2.88, 5.47, 45.53], [-3.97, 3.53, 45.53], [-3.14, 6.28, 43.44], [-5.19, 7.12, 43.45], [-4.45, 4.92, 40.21], [-2.4, 4.08, 40.22], [-4.71, 5.73, 38.13], [-3.62, 7.67, 38.13], [-2.88, 5.47, 34.9], [-3.97, 3.53, 34.91], [-3.14, 6.28, 32.82], [-5.19, 7.12, 32.82], [-4.45, 4.9, 29.55], [-2.4, 4.08, 29.58], [-4.73, 5.7, 27.47], [-3.62, 7.62, 27.49], [-9.09, 8.25, 50.81], [-7.05, 7.43, 50.83], [-6.39, 0.28, 48.75], [-5.3, 2.21, 48.76], [-7.5, 8.77, 45.53], [-8.59, 6.83, 45.53], [-4.8, 0.79, 43.44], [-6.85, 1.62, 43.45], [-9.07, 8.22, 40.21], [-7.02, 7.38, 40.22], [-6.37, 0.24, 38.13], [-5.28, 2.17, 38.13], [-7.5, 8.77, 34.9], [-8.59, 6.83, 34.91], [-4.8, 0.79, 32.82], [-6.85, 1.62, 32.82], [-9.06, 8.2, 29.63], [-7.02, 7.33, 29.6], [-6.37, 0.18, 27.54], [-5.25, 2.1, 27.51], [-7.61, 3.86, 50.81], [-5.56, 3.04, 50.83], [-7.87, 4.68, 48.75], [-6.78, 6.61, 48.76], [-6.02, 4.37, 45.53], [-7.11, 2.43, 45.53], [-6.28, 5.18, 43.44], [-8.33, 6.02, 43.45], [-7.59, 3.82, 40.21], [-5.54, 2.98, 40.22], [-7.85, 4.63, 38.13], [-6.76, 6.57, 38.13], [-6.02, 4.37, 34.9], [-7.11, 2.43, 34.91], [-6.28, 5.18, 32.82], [-8.33, 6.02, 32.82], [-7.57, 3.87, 29.56], [-5.54, 2.98, 29.56], [-7.88, 4.65, 27.49], [-6.76, 6.57, 27.5], [-12.23, 7.16, 50.81], [-10.18, 6.33, 50.83], [-12.49, 7.98, 48.75], [-8.44, 1.11, 48.76], [-10.64, 7.67, 45.53], [-11.72, 5.73, 45.53], [-10.9, 8.48, 43.44], [-9.98, 0.52, 43.45], [-12.2, 7.12, 40.21], [-10.16, 6.28, 40.22], [-12.46, 7.93, 38.13], [-8.41, 1.07, 38.13], [-10.64, 7.67, 34.9], [-11.72, 5.73, 34.91], [-10.9, 8.48, 32.82], [-9.98, 0.52, 32.82], [-12.21, 7.07, 29.61], [-10.15, 6.26, 29.68], [-12.48, 7.96, 27.57], [-8.4, 1.08, 27.59], [-10.74, 2.76, 50.81], [-8.7, 1.94, 50.83], [-11.01, 3.58, 48.75], [-9.92, 5.51, 48.76], [-9.16, 3.27, 45.53], [-10.24, 1.34, 45.53], [-9.41, 4.08, 43.44], [-11.46, 4.92, 43.45], [-10.72, 2.72, 40.21], [-8.68, 1.89, 40.22], [-10.98, 3.53, 38.13], [-9.9, 5.47, 38.13], [-9.16, 3.27, 34.9], [-10.24, 1.34, 34.91], [-9.41, 4.08, 32.82], [-11.46, 4.92, 32.82], [-10.74, 2.76, 29.58], [-8.69, 1.96, 29.62], [-11.0, 3.62, 27.53], [-9.91, 5.57, 27.55]], "relaxed_positions_A": [[-7.29, 3.74, 6.77], [-6.09, 5.48, 7.82], [-14.21, 1.08, 7.56], [-5.99, 7.81, 7.57], [-8.11, 8.63, 7.62], [-7.39, 2.65, 7.93], [-8.26, 6.3, 8.01], [-3.75, 5.42, 8.36], [-6.21, 3.13, 8.99], [-1.72, 2.62, 8.93], [-2.46, 6.11, 9.08], [-1.85, 0.14, 9.25], [-4.22, 0.94, 9.37], [-9.67, 7.7, 9.49], [-3.92, 3.39, 9.77], [-2.1, 5.21, 10.38], [-5.68, 5.25, 10.41], [-7.49, 3.4, 11.13], [-6.06, 7.77, 11.27], [-0.67, 1.0, 11.29], [-5.44, 0.08, 11.32], [-5.89, 6.2, 11.69], [-5.29, 2.57, 11.75], [-2.82, 3.19, 12.01], [-7.14, 5.59, 12.55], [-4.66, 6.22, 12.8], [-4.1, 2.63, 12.85], [-4.57, 8.69, 13.2], [-9.31, 7.8, 13.22], [-3.9, 1.05, 13.26], [-2.47, 5.37, 13.42], [-4.34, 3.58, 14.12], [-7.84, 3.58, 14.16], [-5.97, 5.37, 14.87], [-0.39, 1.05, 15.03], [-5.81, 7.8, 15.07], [-8.07, 8.69, 15.08], [-7.6, 2.63, 15.44], [-8.17, 6.22, 15.49], [-3.64, 5.59, 15.74], [-6.34, 3.2, 16.3], [-1.8, 2.58, 16.55], [-2.37, 6.17, 16.6], [-1.9, 0.1, 16.95], [-4.17, 0.99, 16.97], [-9.58, 7.74, 17.01], [-4.0, 3.42, 17.17], [-2.13, 5.21, 17.88], [-5.64, 5.21, 17.91], [-7.51, 3.42, 18.62], [-6.07, 7.74, 18.78], [-0.66, 0.99, 18.82], [-5.41, 0.1, 18.84], [-5.88, 6.17, 19.19], [-5.31, 2.58, 19.24], [-2.83, 3.2, 19.49], [-7.16, 5.61, 20.03], [-4.69, 6.23, 20.31], [-4.09, 2.6, 20.36], [-4.55, 8.72, 20.75], [-9.32, 7.79, 20.75], [-3.91, 1.03, 20.78], [-2.51, 5.37, 20.9], [-4.3, 3.55, 21.63], [-7.84, 3.61, 21.64], [-6.04, 5.39, 22.27], [-14.34, 1.11, 22.54], [-5.77, 7.85, 22.71], [-8.09, 8.69, 22.77], [-7.52, 2.72, 22.96], [-8.25, 6.16, 23.13], [-3.78, 5.62, 23.09], [-6.25, 3.41, 23.71], [-1.77, 2.53, 24.02], [-2.56, 6.17, 24.06], [-1.87, 0.2, 24.5], [-4.04, 1.05, 24.42], [-9.8, 7.75, 24.47], [-3.92, 3.36, 24.41], [-2.54, 5.14, 25.26], [-14.3, 3.74, 6.77], [-13.11, 5.48, 7.82], [-7.19, 1.08, 7.56], [-13.0, 7.81, 7.57], [-15.13, 8.63, 7.62], [-14.4, 2.65, 7.93], [-15.27, 6.3, 8.01], [-10.76, 5.42, 8.36], [-13.22, 3.13, 8.99], [-8.73, 2.62, 8.93], [-9.47, 6.11, 9.08], [-8.86, 0.14, 9.25], [-11.23, 0.94, 9.37], [-2.66, 7.7, 9.49], [-10.93, 3.39, 9.77], [-9.12, 5.21, 10.38], [-12.69, 5.25, 10.41], [-14.5, 3.4, 11.13], [-13.08, 7.77, 11.27], [-7.68, 1.0, 11.29], [-12.45, 0.08, 11.32], [-12.9, 6.2, 11.69], [-12.31, 2.57, 11.75], [-9.83, 3.19, 12.01], [-14.15, 5.59, 12.55], [-11.68, 6.22, 12.8], [-11.11, 2.63, 12.85], [-11.58, 8.69, 13.2], [-16.33, 7.8, 13.22], [-10.91, 1.05, 13.26], [-9.48, 5.37, 13.42], [-11.35, 3.58, 14.12], [-14.85, 3.58, 14.16], [-12.98, 5.37, 14.87], [-7.41, 1.05, 15.03], [-12.82, 7.8, 15.07], [-15.08, 8.69, 15.08], [-14.61, 2.63, 15.44], [-15.18, 6.22, 15.49], [-10.65, 5.59, 15.74], [-13.35, 3.2, 16.3], [-8.82, 2.58, 16.55], [-9.38, 6.17, 16.6], [-8.91, 0.1, 16.95], [-11.18, 0.99, 16.97], [-16.59, 7.74, 17.01], [-11.01, 3.42, 17.17], [-9.14, 5.21, 17.88], [-12.65, 5.21, 17.91], [-14.52, 3.42, 18.62], [-13.09, 7.74, 18.78], [-7.67, 0.99, 18.82], [-12.42, 0.1, 18.84], [-12.89, 6.17, 19.19], [-12.32, 2.58, 19.24], [-9.84, 3.2, 19.49], [-14.17, 5.6, 20.03], [-11.69, 6.22, 20.3], [-11.1, 2.59, 20.35], [-11.55, 8.71, 20.73], [-16.35, 7.8, 20.72], [-10.91, 1.03, 20.77], [-9.49, 5.39, 20.9], [-11.31, 3.54, 21.64], [-14.87, 3.59, 21.64], [-13.08, 5.39, 22.26], [-7.3, 1.13, 22.55], [-12.78, 7.81, 22.65], [-15.15, 8.63, 22.7], [-14.57, 2.69, 22.95], [-15.27, 6.18, 23.03], [-10.77, 5.58, 23.17], [-13.29, 3.38, 23.69], [-8.77, 2.57, 24.0], [-9.58, 6.21, 24.08], [-8.88, 0.2, 24.39], [-11.04, 1.01, 24.34], [-2.76, 7.75, 24.4], [-10.99, 3.23, 24.21], [-9.6, 5.17, 25.38], [-15.33, 6.11, 50.84], [-13.28, 5.29, 50.85], [-15.59, 6.94, 48.77], [-11.54, 0.07, 48.79], [-13.74, 6.62, 45.55], [-14.82, 4.69, 45.56], [-14.0, 7.44, 43.47], [-16.04, 8.27, 43.47], [-15.31, 6.07, 40.24], [-13.26, 5.24, 40.24], [-15.56, 6.89, 38.15], [-14.48, 8.82, 38.16], [-13.74, 6.62, 34.93], [-14.82, 4.69, 34.93], [-14.0, 7.44, 32.84], [-16.04, 8.27, 32.85], [-15.24, 6.04, 29.54], [-13.21, 5.16, 29.55], [-15.45, 6.85, 27.44], [-11.44, 0.01, 27.54], [-13.85, 1.71, 50.84], [-11.8, 0.89, 50.85], [-14.11, 2.54, 48.77], [-13.02, 4.47, 48.79], [-12.26, 2.23, 45.55], [-13.34, 0.29, 45.56], [-12.52, 3.04, 43.47], [-14.56, 3.88, 43.47], [-13.82, 1.68, 40.24], [-11.78, 0.84, 40.24], [-14.08, 2.49, 38.15], [-13.0, 4.43, 38.16], [-12.26, 2.23, 34.93], [-13.34, 0.29, 34.93], [-12.52, 3.04, 32.84], [-14.56, 3.88, 32.85], [-13.77, 1.61, 29.54], [-11.7, 0.83, 29.61], [-14.03, 2.41, 27.44], [-12.96, 4.38, 27.45], [-2.96, 0.62, 50.84], [-3.87, 8.59, 50.85], [-3.22, 1.44, 48.77], [-2.13, 3.37, 48.79], [-1.37, 1.13, 45.55], [-5.42, 7.99, 45.56], [-1.63, 1.94, 43.47], [-3.68, 2.78, 43.47], [-2.94, 0.58, 40.24], [-3.85, 8.54, 40.24], [-3.2, 1.39, 38.15], [-2.11, 3.33, 38.16], [-1.37, 1.13, 34.93], [-5.42, 7.99, 34.93], [-1.63, 1.94, 32.84], [-3.68, 2.78, 32.85], [-2.85, 0.44, 29.66], [-3.74, 8.43, 29.57], [-3.1, 1.26, 27.6], [-2.07, 3.2, 27.53], [-4.44, 5.01, 50.84], [-2.39, 4.19, 50.85], [-4.7, 5.84, 48.77], [-3.61, 7.76, 48.79], [-2.85, 5.52, 45.55], [-3.94, 3.59, 45.56], [-3.11, 6.34, 43.47], [-5.16, 7.18, 43.47], [-4.42, 4.98, 40.24], [-2.37, 4.14, 40.24], [-4.68, 5.79, 38.15], [-3.59, 7.72, 38.16], [-2.85, 5.52, 34.93], [-3.94, 3.59, 34.93], [-3.11, 6.34, 32.84], [-5.16, 7.18, 32.85], [-4.35, 4.91, 29.57], [-2.29, 4.09, 29.59], [-4.63, 5.69, 27.48], [-3.52, 7.62, 27.47], [-9.06, 8.31, 50.84], [-7.01, 7.49, 50.85], [-6.35, 0.34, 48.77], [-5.27, 2.27, 48.79], [-7.47, 8.82, 45.55], [-8.55, 6.89, 45.56], [-4.76, 0.84, 43.47], [-6.81, 1.68, 43.47], [-9.03, 8.27, 40.24], [-6.99, 7.44, 40.24], [-6.33, 0.29, 38.15], [-5.24, 2.23, 38.16], [-7.47, 8.82, 34.93], [-8.55, 6.89, 34.93], [-4.76, 0.84, 32.84], [-6.81, 1.68, 32.85], [-8.99, 8.15, 29.64], [-6.94, 7.32, 29.59], [-6.27, 0.17, 27.52], [-5.15, 2.1, 27.5], [-7.57, 3.91, 50.84], [-5.53, 3.09, 50.85], [-7.84, 4.74, 48.77], [-6.75, 6.67, 48.79], [-5.99, 4.43, 45.55], [-7.07, 2.49, 45.56], [-6.24, 5.24, 43.47], [-8.29, 6.08, 43.47], [-7.55, 3.88, 40.24], [-5.5, 3.04, 40.24], [-7.81, 4.69, 38.15], [-6.72, 6.63, 38.16], [-5.99, 4.43, 34.93], [-7.07, 2.49, 34.93], [-6.24, 5.24, 32.84], [-8.29, 6.08, 32.85], [-7.49, 3.88, 29.52], [-5.45, 2.98, 29.56], [-7.7, 4.61, 27.4], [-6.65, 6.56, 27.48], [-12.19, 7.21, 50.84], [-10.15, 6.39, 50.85], [-12.45, 8.03, 48.77], [-8.4, 1.17, 48.79], [-10.6, 7.72, 45.55], [-11.69, 5.79, 45.56], [-10.86, 8.54, 43.47], [-9.95, 0.58, 43.47], [-12.17, 7.17, 40.24], [-10.12, 6.34, 40.24], [-12.43, 7.99, 38.15], [-8.38, 1.13, 38.16], [-10.6, 7.72, 34.93], [-11.69, 5.79, 34.93], [-10.86, 8.54, 32.84], [-9.95, 0.58, 32.85], [-12.04, 7.05, 29.61], [-10.03, 6.21, 29.61], [-12.37, 7.95, 27.53], [-8.29, 1.06, 27.56], [-10.71, 2.81, 50.84], [-8.66, 1.99, 50.85], [-10.97, 3.64, 48.77], [-9.88, 5.57, 48.79], [-9.12, 3.33, 45.55], [-10.21, 1.39, 45.56], [-9.38, 4.14, 43.47], [-11.43, 4.98, 43.47], [-10.69, 2.78, 40.24], [-8.64, 1.94, 40.24], [-10.95, 3.59, 38.15], [-9.86, 5.53, 38.16], [-9.12, 3.33, 34.93], [-10.21, 1.39, 34.93], [-9.38, 4.14, 32.84], [-11.43, 4.98, 32.85], [-10.64, 2.8, 29.55], [-8.6, 1.96, 29.61], [-10.91, 3.58, 27.45], [-9.76, 5.51, 27.14]], "largest_force_eV_per_A": 0.075}, "notes_on_the_results": {"warnings": ["r²SCAN all but closes P's gap, so its edges are less sure."]}, "run_times": ["structure search with the learned potential PET-MAD and D3 (320 atoms): 1,052 s on 16 vCPUs (AMD EPYC).", "r²SCAN+rVV10 potentials and edges of a bulk crystal in our DFT code, 2 runs (4 to 32 atoms): 6 to 19 s each on 16 vCPUs (AMD EPYC, Intel Xeon).", "HSE06 band edges of a bulk crystal in our DFT code (32 atoms): 12 s on 60 vCPUs (AMD EPYC).", "HSE06 band edges of a bulk crystal in our DFT code (4 atoms): 7 s on 16 vCPUs (AMD EPYC).", "r²SCAN+rVV10 relaxation of a slab in our DFT code, 3 runs (160 to 320 atoms): 156 to 3,727 s each on 16 vCPUs (Intel Xeon).", "r²SCAN+rVV10 single point of a slab in our DFT code (320 atoms): 329 s on 60 vCPUs (Intel Xeon).", "r²SCAN+rVV10 single point of a slab in our DFT code, 2 runs (160 atoms): 165 to 355 s each on 16 vCPUs (Intel Xeon)."]}